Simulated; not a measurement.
{"formula": "Sr3NAt3", "space_group": "C2/m", "property": "orbital make-up of the electronic states", "method": {"name": "r²SCAN+rVV10, with Löwdin's projections of the states", "program": "our DFT code", "known_error": "In our tests on 61 crystals, our DFT code and VASP agreed within 0.05 eV on a centre and 1 point on a share nine times in ten, but another choice of orbitals often changes a share by 10 to 60% of itself, and typically moves a centre by 0.1 eV, or by 0.3 for an early metal's d and 0.7 for a metal's p."}, "notes": ["Our DFT code projects the states on free atoms' orbitals, made orthogonal by Löwdin's method, and our own script averages over energy, so counts and shares are approximate.", "A shell's centre is the mean energy of the middle 80% of its filled states, over all its element's atoms, and its marks are the means around their 10% and 90% points. Its count includes its share of the bonds, so a formally empty shell has one too.", "What a shell has below the lowest energy that is counted, as in the 2s bands of N, O and F, is left out, so its count can be short.", "Energies are from the valence-band top, and states are counted down to −12 eV. A shell may have gaps between its marks, so its centre is a mean and needn't be a level. Weight in a distant band can pull a mark far out, and the centre too.", "The shares of the highest filled and the lowest empty state are means over any states that are degenerate with them. Those within 0.3 eV can differ, since a flatter band nearby can outweigh that state.", "The empty d shell of Sr is projected on for the shares, and not for the counts.", "The d shell of Sr is wide enough to take in part of the neighbours' states, so its weight in the filled states can be too high.", "These states are calculated without spin–orbit coupling, which would split At 6p.", "The remaining notes are on the crystal's structure and ground state.", "Nearly all the compounds of At from which the hull is built are copies of like elements' compounds, so a missing competing phase is likelier than usual.", "Spin–orbit coupling, left out unless a result names it, is strong in At. In our r²SCAN tests it raised four astatides' formation energies by 0.2 eV per At atom, lowered KAtF₄'s by as much, and narrowed the astatides' gaps by up to 0.9 eV.", "The gap in r²SCAN+rVV10 is typically 20 to 30% too narrow, by our tests."], "caution": "Some of these results are doubtful; see the notes after them.", "values": {"filled_shells": {"N 2p": {"electrons_per_atom": 4.9, "centre_eV": -0.17, "lower_mark_eV": -0.5, "upper_mark_eV": 0.0}, "At 6p": {"electrons_per_atom": 5.7, "centre_eV": -2.79, "lower_mark_eV": -3.7, "upper_mark_eV": -1.9}}, "shares_within_0.3_eV_of_the_valence_band_top_percent": {"N 2p": 67, "Sr 4d": 22, "At 6p": 5, "the rest": 5}, "shares_within_0.3_eV_of_the_conduction_band_bottom_percent": {"Sr 4d": 10, "At 6p": 4, "N 2p": 1, "the rest": 85}, "shares_of_the_highest_filled_state_percent": {"N 2p": 68, "Sr 4d": 22, "At 6p": 7, "the rest": 3}, "shares_of_the_lowest_empty_state_percent": {"Sr 4d": 8, "At 6p": 1, "the rest": 91}}, "structure": {"cell": {"a": 9.292, "b": 13.994, "c": 8.336, "beta": 104.08}, "sites": [["Sr", "4i", 0.0928, 0, 0.3491], ["Sr", "8j", 0.213, 0.3663, 0.2305], ["N", "4i", 0.1663, 0, 0.647], ["At", "4g", 0, 0.1755, 0], ["At", "4h", 0, 0.2667, 0.5], ["At", "4i", 0.3798, 0, 0.1573]], "relaxed_in": "r²SCAN+rVV10", "starting_structure": "a guess, made by putting other elements into another crystal's structure, with its cell estimated from like compounds, by learned potentials and a fit to DFT's volumes"}, "ground_state": {"method": "r²SCAN+rVV10", "program": "our DFT code", "energy_above_hull_meV_per_atom": 0, "magnetic_order": "none"}, "notes_on_the_results": {"notes": ["The rest of the states lies in shells that aren't named, such as most elements' outer s, or in no orbital, as between the atoms. At the conduction-band bottom it is so large that the named shells are a poor description. Most metals' empty p shells aren't projected on, so their neighbours' counts and shares take in part of that weight."]}, "run_times": {"this_property": ["Our DFT code, r²SCAN+rVV10 single point with density of states, 2 runs (14 atoms, 48 k-points, 448-point k-mesh for the density of states): 82 s to 2.3 min each on 16 vCPUs (Intel Xeon).", "Of these, the runs added for the analysis of the shells (methods run: r²SCAN+rVV10) used 37 vCPU-minutes.", "Of these, the runs added for the analysis of the band edges (methods run: r²SCAN+rVV10) used 22 vCPU-minutes.", "A calculation may also rest on runs that weren't added for it."]}}